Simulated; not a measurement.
{"series": "The 180° wall on (010), with the tetragonal pattern reversed and the polar layers in register, which is locally Pbca, moving so that the threefold oxygens pass through the cations' plane, into the next tetrahedron along c, in ZrO₂, on its own relaxed lattice, with a defect at (0, 0, 0) and (−0.25, −0.25, −0.25) of the non-polar parent's cell, in a supercell of 168 sites", "what_changes": "the defect", "about": "These values are gathered from the members' own records, and the series may have further members that aren't given here. A pair of members is compared in the methods that have both. The methods disagree on it if two put it in opposite orders, each by more than any stated margin, and it's otherwise too close to tell if one is within that margin. Signs are counted likewise. A percentage is null where the mean size is within the margin. Agreement between methods doesn't show that they're right.", "quantities": [{"quantity": "the defect's binding energy to the wall, in eV", "methods_and_checks": ["Plane-wave PAW DFT at 0 K in the DFT code. The structures are r²SCAN+rVV10's, and the other methods are single points on those, scaled to their own lattices. No measured binding energy was found. In cells of 1.5 to 2.25 times the area, those of 54 cases in wurtzites changed on average by 7% of their mean size (one more took another form), three in PbTiO₃ by 27% and nine in HfO₂ by 23%."], "members": [{"member": "Al in place of Zr paired with a vacancy of O, with a charge of +1", "note": "Deep in A the defect shifted 1 of the rows beside it by over a third of a reversal. In 4 of the 6 relaxed structures, which are marked below, a host atom lies over 1 Å from its place in the clean cell, so the defect has changed its form there. Any value that rests on them includes that change, which in so narrow a cell can take in a whole layer of oxygen. Such a layer can be half reversed, so the wall's stated distances are then only nominal, a lower form at one place may have been refused as another's, and one step's barrier isn't like for like with other defects'. Beside the wall the search also found a form that is 0.24 eV under the lowest place in r²SCAN+rVV10. It isn't counted, since an atom had hopped or too much of the host had moved.", "r²SCAN+rVV10": -0.083, "r²SCAN": -0.084, "PBEsol": -0.072, "LDA": -0.072, "HSE06": -0.083}, {"member": "La in place of Zr paired with a vacancy of O, with a charge of +1", "note": "In 1 of the 6 relaxed structures, which are marked below, a host atom lies over 1 Å from its place in the clean cell, so the defect has changed its form there. Any value that rests on them includes that change, which in so narrow a cell can take in a whole layer of oxygen. Such a layer can be half reversed, so the wall's stated distances are then only nominal, a lower form at one place may have been refused as another's, and one step's barrier isn't like for like with other defects'.", "r²SCAN+rVV10": -0.019, "r²SCAN": -0.019, "PBEsol": -0.018, "LDA": -0.019, "HSE06": -0.019}, {"member": "Y in place of Zr paired with a vacancy of O, with a charge of +1", "r²SCAN+rVV10": -0.012, "r²SCAN": -0.012, "PBEsol": -0.011, "LDA": -0.011, "HSE06": -0.011}], "agreement": {"margin": 0.02, "all methods": {"on_each_member's_sign": {"agree": 1, "disagree": 0, "too_close_to_tell": 2}, "on_each_pair's_order": {"agree": 2, "disagree": 0, "too_close_to_tell": 1}}, "r²SCAN against r²SCAN+rVV10": {"on_each_member's_sign": {"agree": 1, "disagree": 0, "too_close_to_tell": 2}, "on_each_pair's_order": {"agree": 2, "disagree": 0, "too_close_to_tell": 1}, "mean_difference": -0.000333, "mean_absolute_difference_as_percent_of_the_mean_size": 0.9, "mean_absolute_difference_in_changes_between_members_as_percent_of_their_mean_size": 1.4}, "PBEsol against r²SCAN+rVV10": {"on_each_member's_sign": {"agree": 1, "disagree": 0, "too_close_to_tell": 2}, "on_each_pair's_order": {"agree": 2, "disagree": 0, "too_close_to_tell": 1}, "mean_difference": 0.00433, "mean_absolute_difference_as_percent_of_the_mean_size": 11.4, "mean_absolute_difference_in_changes_between_members_as_percent_of_their_mean_size": 14.1}, "LDA against r²SCAN+rVV10": {"on_each_member's_sign": {"agree": 1, "disagree": 0, "too_close_to_tell": 2}, "on_each_pair's_order": {"agree": 2, "disagree": 0, "too_close_to_tell": 1}, "mean_difference": 0.004, "mean_absolute_difference_as_percent_of_the_mean_size": 10.5, "mean_absolute_difference_in_changes_between_members_as_percent_of_their_mean_size": 15.5}, "HSE06 against r²SCAN+rVV10": {"on_each_member's_sign": {"agree": 1, "disagree": 0, "too_close_to_tell": 2}, "on_each_pair's_order": {"agree": 2, "disagree": 0, "too_close_to_tell": 1}, "mean_difference": 0.000333, "mean_absolute_difference_as_percent_of_the_mean_size": 0.9, "mean_absolute_difference_in_changes_between_members_as_percent_of_their_mean_size": 1.4}}}, {"quantity": "the barrier of the step through the defect, as the mean of its two directions, less the clean wall's, in eV", "methods_and_checks": ["Plane-wave PAW DFT at 0 K in the DFT code. The structures are r²SCAN+rVV10's, and the other methods are single points on those, scaled to their own lattices. These barriers are for a periodic cell, and none has been checked against a measurement. In AlN eight defects' effects on one changed by 100% of their mean size, on average, in a cell of twice the area."], "members": [{"member": "Al in place of Zr paired with a vacancy of O, with a charge of +1", "note": "Deep in A the defect shifted 1 of the rows beside it by over a third of a reversal. In 4 of the 6 relaxed structures, which are marked below, a host atom lies over 1 Å from its place in the clean cell, so the defect has changed its form there. Any value that rests on them includes that change, which in so narrow a cell can take in a whole layer of oxygen. Such a layer can be half reversed, so the wall's stated distances are then only nominal, a lower form at one place may have been refused as another's, and one step's barrier isn't like for like with other defects'. Beside the wall the search also found a form that is 0.24 eV under the lowest place in r²SCAN+rVV10. It isn't counted, since an atom had hopped or too much of the host had moved. Switching carries one part of the defect along, and a wall that leaves it behind wasn't calculated.", "r²SCAN+rVV10": -0.052, "r²SCAN": -0.166, "PBEsol": -0.146, "LDA": -0.016, "HSE06": -0.251}, {"member": "La in place of Zr paired with a vacancy of O, with a charge of +1", "note": "In 1 of the 6 relaxed structures, which are marked below, a host atom lies over 1 Å from its place in the clean cell, so the defect has changed its form there. Any value that rests on them includes that change, which in so narrow a cell can take in a whole layer of oxygen. Such a layer can be half reversed, so the wall's stated distances are then only nominal, a lower form at one place may have been refused as another's, and one step's barrier isn't like for like with other defects'. Switching carries one part of the defect along, and a wall that leaves it behind wasn't calculated.", "r²SCAN+rVV10": 0.576, "r²SCAN": 0.575, "PBEsol": 0.54, "LDA": 0.558, "HSE06": 0.588}], "agreement": {"margin": 0.02, "all methods": {"on_each_member's_sign": {"agree": 1, "disagree": 0, "too_close_to_tell": 1}, "on_each_pair's_order": {"agree": 1, "disagree": 0}}, "r²SCAN against r²SCAN+rVV10": {"on_each_member's_sign": {"agree": 2, "disagree": 0}, "on_each_pair's_order": {"agree": 1, "disagree": 0}, "mean_difference": -0.0575, "mean_absolute_difference_as_percent_of_the_mean_size": 18.3, "mean_absolute_difference_in_changes_between_members_as_percent_of_their_mean_size": 18.0}, "PBEsol against r²SCAN+rVV10": {"on_each_member's_sign": {"agree": 2, "disagree": 0}, "on_each_pair's_order": {"agree": 1, "disagree": 0}, "mean_difference": -0.065, "mean_absolute_difference_as_percent_of_the_mean_size": 20.7, "mean_absolute_difference_in_changes_between_members_as_percent_of_their_mean_size": 9.2}, "LDA against r²SCAN+rVV10": {"on_each_member's_sign": {"agree": 1, "disagree": 0, "too_close_to_tell": 1}, "on_each_pair's_order": {"agree": 1, "disagree": 0}, "mean_difference": 0.009, "mean_absolute_difference_as_percent_of_the_mean_size": 8.6, "mean_absolute_difference_in_changes_between_members_as_percent_of_their_mean_size": 8.6}, "HSE06 against r²SCAN+rVV10": {"on_each_member's_sign": {"agree": 2, "disagree": 0}, "on_each_pair's_order": {"agree": 1, "disagree": 0}, "mean_difference": -0.0935, "mean_absolute_difference_as_percent_of_the_mean_size": 33.6, "mean_absolute_difference_in_changes_between_members_as_percent_of_their_mean_size": 33.6}}}, {"quantity": "the highest climb to pass the defect, in the harder direction, less the clean wall's barrier, in eV", "methods_and_checks": ["Plane-wave PAW DFT at 0 K in the DFT code. The structures are r²SCAN+rVV10's, and the other methods are single points on those, scaled to their own lattices. These barriers are for a periodic cell, and none has been checked against a measurement. In AlN eight defects' effects on one changed by 100% of their mean size, on average, in a cell of twice the area."], "members": [{"member": "Al in place of Zr paired with a vacancy of O, with a charge of +1", "note": "Deep in A the defect shifted 1 of the rows beside it by over a third of a reversal. In 4 of the 6 relaxed structures, which are marked below, a host atom lies over 1 Å from its place in the clean cell, so the defect has changed its form there. Any value that rests on them includes that change, which in so narrow a cell can take in a whole layer of oxygen. Such a layer can be half reversed, so the wall's stated distances are then only nominal, a lower form at one place may have been refused as another's, and one step's barrier isn't like for like with other defects'. Beside the wall the search also found a form that is 0.24 eV under the lowest place in r²SCAN+rVV10. It isn't counted, since an atom had hopped or too much of the host had moved. Switching carries one part of the defect along, and a wall that leaves it behind wasn't calculated.", "r²SCAN+rVV10": 0.749, "r²SCAN": 0.749, "PBEsol": 0.628, "LDA": 0.588, "HSE06": 0.721}, {"member": "La in place of Zr paired with a vacancy of O, with a charge of +1", "note": "In 1 of the 6 relaxed structures, which are marked below, a host atom lies over 1 Å from its place in the clean cell, so the defect has changed its form there. Any value that rests on them includes that change, which in so narrow a cell can take in a whole layer of oxygen. Such a layer can be half reversed, so the wall's stated distances are then only nominal, a lower form at one place may have been refused as another's, and one step's barrier isn't like for like with other defects'. Switching carries one part of the defect along, and a wall that leaves it behind wasn't calculated.", "r²SCAN+rVV10": 1.29, "r²SCAN": 1.242, "PBEsol": 1.166, "LDA": 1.291, "HSE06": 1.273}, {"member": "Y in place of Zr paired with a vacancy of O, with a charge of +1", "note": "Band 2 has more humps than its images resolve, so a lower form or path may have been missed. Band 2 has a well on its way. Between its images the highest climbs, upwards and downwards, are 0.94 and 1.32 eV in r²SCAN+rVV10, while the other values count only its top and its ends. Switching carries one part of the defect along, and a wall that leaves it behind wasn't calculated.", "r²SCAN+rVV10": 0.823, "r²SCAN": 0.777, "PBEsol": 0.711, "LDA": 0.807, "HSE06": 0.8}], "agreement": {"margin": 0.02, "all methods": {"on_each_member's_sign": {"agree": 3, "disagree": 0}, "on_each_pair's_order": {"agree": 3, "disagree": 0}}, "r²SCAN against r²SCAN+rVV10": {"on_each_member's_sign": {"agree": 3, "disagree": 0}, "on_each_pair's_order": {"agree": 3, "disagree": 0}, "mean_difference": -0.0313, "mean_absolute_difference_as_percent_of_the_mean_size": 3.3, "mean_absolute_difference_in_changes_between_members_as_percent_of_their_mean_size": 8.9}, "PBEsol against r²SCAN+rVV10": {"on_each_member's_sign": {"agree": 3, "disagree": 0}, "on_each_pair's_order": {"agree": 3, "disagree": 0}, "mean_difference": -0.119, "mean_absolute_difference_as_percent_of_the_mean_size": 12.5, "mean_absolute_difference_in_changes_between_members_as_percent_of_their_mean_size": 2.2}, "LDA against r²SCAN+rVV10": {"on_each_member's_sign": {"agree": 3, "disagree": 0}, "on_each_pair's_order": {"agree": 3, "disagree": 0}, "mean_difference": -0.0587, "mean_absolute_difference_as_percent_of_the_mean_size": 6.2, "mean_absolute_difference_in_changes_between_members_as_percent_of_their_mean_size": 29.9}, "HSE06 against r²SCAN+rVV10": {"on_each_member's_sign": {"agree": 3, "disagree": 0}, "on_each_pair's_order": {"agree": 3, "disagree": 0}, "mean_difference": -0.0227, "mean_absolute_difference_as_percent_of_the_mean_size": 2.4, "mean_absolute_difference_in_changes_between_members_as_percent_of_their_mean_size": 2.0}}}]}